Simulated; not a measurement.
{"formula": "Cu6WSiS8", "space_group": "P6_3mc", "property": "lattice thermal conductivity", "of": {"temperature_K": 300}, "method": {"name": "the phonons' Boltzmann equation with three-phonon, four-phonon and isotope scattering, and wave-like tunnelling between branches, on forces from r²SCAN", "program": "The DFT code, phono3py 4.13 and FourPhonon 1.3, with our own scripts for the force constants", "known_error": "In our test of r²SCAN near 300 K on 44 crystals that are bonded in three dimensions, it lay typically 13% above single crystals' measured values and 50% above polycrystals', and one in ten was off by a factor of 2."}, "notes": ["The crystal is taken as perfectly ordered, and any mixing of its elements on one kind of site, as in a solid solution, would usually lower the conductivity, and greatly if their masses differ widely.", "The conductivity is a mean over directions, for the perfect lattice as it is at 0 K, whether or not that survives to this temperature.", "The force constants were fitted to the forces in 46 randomly displaced supercells, with Born charges found by perturbation theory with r²SCAN.", "The strongest bonds set the cubic forces' share, which says little of a loosely held atom.", "The carriers' medians are weighted by the heat that each mode carries, and that of the free path needn't be the product of the other two. These medians follow whichever modes still carry the heat, so more scattering can raise them.", "Branches are counted from the lowest at each wavevector.", "The phonons' mesh has 147 wavevectors, and a listed mode's share of the heat is that of all its equivalent wavevectors together. The modes nearest Γ also stand for the longer waves that the mesh misses, so their shares, and those of the lowest frequencies, depend on the mesh.", "Tunnelling between branches is in the conductivity, and is left out of the shares of the heat and of the medians.", "An element's sites are numbered in the order in which the structure lists them.", "Wavevectors q are in the reciprocal axes of the conventional cell.", "The values leave out spin–orbit coupling.", "The remaining notes are on the crystal's structure and ground state.", "r²SCAN puts Cu's and Ag's filled d levels too high, so such a compound's gap is typically 0.6 to 1.1 eV too narrow, and can close."], "structure": {"cell": {"a": 7.459, "c": 12.28}, "sites": [["Cu", "6c", 0.1599, 0.8401, 0], ["Cu", "6c", 0.4962, 0.5038, 0.2494], ["W", "2b", "1/3", "2/3", 0.8773], ["Si", "2a", 0, 0, 0.246], ["S", "2a", 0, 0, 0.4205], ["S", "2b", "1/3", "2/3", 0.6939], ["S", "6c", 0.1581, 0.8419, 0.1864], ["S", "6c", 0.4982, 0.5018, 0.9377]], "relaxed_in": "r²SCAN", "starting_structure": "a guess, made by putting other elements into another crystal's structure, and relaxing or resizing it with learned potentials"}, "values": {"conductivity_W_per_m_K": 5.5, "conductivity_by_axis_W_per_m_K": {"a": 5.7, "b": 5.7, "c": 5.3}, "isotopically_pure_conductivity_W_per_m_K": 5.6, "conductivity_in_100_nm_grains_W_per_m_K": 2.2, "conductivity_by_axis_within_one_100_nm_grain_W_per_m_K": {"a": 2.3, "b": 2.3, "c": 2.0}, "frequency_below_which_heat_is_carried_in_100_nm_grains_cm-1": {"50%": 43, "90%": 61}, "percent_of_heat_by_the_lowest_three_branches_in_100_nm_grains": 66, "lattice_thermal_diffusivity_mm2_per_s": 2.8, "isochoric_heat_capacity_MJ_per_m3_K": 1.99, "heat_carriers": {"median_free_path_nm": 160, "median_speed_km_per_s": 2.2, "median_lifetime_ps": 59, "percent_of_heat_capacity_that_carries_half_the_heat": 0.38}, "frequency_below_which_heat_is_carried_cm-1": {"50%": 35, "90%": 52}, "percent_of_heat_by_frequency_cm-1": {"0 to 20": 17, "20 to 30": 21, "30 to 40": 19, "40 to 50": 23, "50 to 60": 16, "over 60": 4}, "percent_of_heat_by_branch": {"1": 29, "2": 30, "3": 13, "4": 7, "5": 17, "6": 0, "7 to 96": 3}, "modes_that_carry_the_most_heat": [{"branch": 2, "at": "q = (1/7, 0, 0)", "equivalent_wavevectors": 6, "frequency_cm-1": 17, "speed_km_per_s": 2.4, "lifetime_ps": 220, "percent_of_heat": 9.9}, {"branch": 5, "at": "q = (1/7, 0, 1/3)", "equivalent_wavevectors": 12, "frequency_cm-1": 50, "speed_km_per_s": 3.2, "lifetime_ps": 49, "percent_of_heat": 9.3}, {"branch": 3, "at": "q = (1/7, 0, 0)", "equivalent_wavevectors": 6, "frequency_cm-1": 33, "speed_km_per_s": 4.1, "lifetime_ps": 59, "percent_of_heat": 8.2}, {"branch": 1, "at": "q = (1/7, 0, 1/3)", "equivalent_wavevectors": 12, "frequency_cm-1": 26, "speed_km_per_s": 2.0, "lifetime_ps": 100, "percent_of_heat": 7.5}, {"branch": 1, "at": "q = (1/7, 0, 0)", "equivalent_wavevectors": 6, "frequency_cm-1": 17, "speed_km_per_s": 2.2, "lifetime_ps": 180, "percent_of_heat": 7.5}, {"branch": 2, "at": "q = (1/7, 0, 1/3)", "equivalent_wavevectors": 12, "frequency_cm-1": 29, "speed_km_per_s": 2.3, "lifetime_ps": 63, "percent_of_heat": 6.0}, {"branch": 5, "at": "q = (0, 0, 1/3)", "equivalent_wavevectors": 2, "frequency_cm-1": 43, "speed_km_per_s": 4.1, "lifetime_ps": 79, "percent_of_heat": 5.7}, {"branch": 1, "at": "q = (1/7, 1/7, 1/3)", "equivalent_wavevectors": 12, "frequency_cm-1": 35, "speed_km_per_s": 2.0, "lifetime_ps": 49, "percent_of_heat": 2.6}], "heat_capacity_weighted_anharmonic_linewidth_percent_of_frequency": 2.2, "cubic_forces_at_classical_thermal_displacements_percent_of_harmonic": 20, "four_phonon_percent_of_heat_carrying_phonons_scattering": 11, "tunnelling_percent_of_conductivity": 2}, "ground_state": {"method": "r²SCAN", "program": "dft", "energy_above_hull_meV_per_atom": 0, "magnetic_order": "none"}, "notes_on_the_results": {"notes": ["The conductivity would be 13% higher without four-phonon scattering, and unchanged in the relaxation-time approximation.", "Our own correction for the longest sound waves, which phono3py's mesh samples poorly, gives 22% of the conductivity.", "The grains' walls are taken to scatter every phonon. The conductivity in grains includes 0.12 W/(m K) of tunnelling, which was calculated again with the walls' scattering added to the modes' widths. The values by axis within one grain include tunnelling.", "By the fitted force constants, the lowest optical mode at Γ is 41 cm⁻¹, moving the atoms mostly perpendicular to c, with 48% of its kinetic energy on Cu (33% on Cu2 and 15% on Cu1), 26% on S and 24% on W; and the lowest mode of the waves that double the cell, at A, is 29 cm⁻¹, moving the atoms mostly perpendicular to c, with 46% of its kinetic energy on Cu (25% on Cu2 and 21% on Cu1), 28% on S (11% on S4) and 23% on W. Under 40 cm⁻¹ the fit can be off by tens of cm⁻¹, and can hide a weak instability. A mode can be low because its atoms are heavy, so these shares needn't show which atom is held most loosely.", "A separate calculation of its harmonic spectrum, by frozen waves, found no imaginary mode at its own wavevectors."]}, "run_times": {"this_property": ["Drawing of randomly displaced supercells: 3 s on 4 vCPUs (AMD EPYC).", "r²SCAN single point, 50 runs: from 18 s (128 atoms, 3 k-points) to 2.1 min (96 atoms, 12 k-points) on 16 vCPUs, summing to 47 min.", "r²SCAN DFPT permittivity and Born charges with their ground state (32 atoms, 75 k-points, further k-points of its own for the field's response): 2.9 min on 16 vCPUs (Intel Xeon).", "phono3py and FourPhonon, phonon Boltzmann transport with three-phonon scattering and randomly sampled four-phonon processes, after a fit of force constants to given forces (32 atoms, 147 three-phonon q-points): 3.8 min on 16 vCPUs (AMD EPYC).", "Together these used 14 vCPU-hours."]}}